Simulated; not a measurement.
{"material": "P2₁/c Mg₃P₂O₈(011) on P4mm BaTiO₃(210)", "family": "junctions of semiconductors and insulators", "design": {"substrate": "BaTiO3", "film": "Mg3P2O8", "fit": 1}, "method": "One abrupt interface between two stoichiometric slabs in vacuum, at 0 K, with the film strained to the substrate. Indices are on the axes of each space group's standard setting. Each crystal was relaxed beforehand in r²SCAN+rVV10 in VASP. The learned potential PET-MAD ranked its faces and endings, and with D3 chose the arrangement, and but for magnetic metals and some other magnets set the film's thinning and inner displacements and each slab's far face, which DFT holds as they are. r²SCAN+rVV10 in our DFT code (PAW, 480 eV, dipole correction) relaxed up to 6 Å on each side of the interface, and the same atoms of each slab alone, for up to three pairs of endings. The values are those of the pair with the highest work of separation less the cost of its two cuts, which is the potential's less what the bare slabs gain in DFT. Band edges are those of the unstrained bulk crystals in HSE06, plus any spin–orbit shift from r²SCAN in VASP, lined up by the atoms' potentials in each slab's middle, and followed to the interface along any field there.", "check_against_measurements": {"summary": "The valence offsets were compared with published measurements on 103 pairs, whatever face was measured, and the conduction offsets on 40, many of them derived from measured gaps. They were 0.91 and 0.93 eV off (root mean square). Half of the valence offsets were within 0.38 eV, but 19 missed by over 1 eV, and the worst by 3.9 eV. Sorted afterwards, those with a face that is said to be made neutral by a partly filled plane, or with a warning of a field, did no better than predicting no change, and those with a gap of over 6 eV were about 1.2 eV off. The work and the dipole are unchecked. About a fifth of the library was added after this comparison: most of its magnets, ordered alloys and semimetals, every crystal of over 24 atoms, and those with Pr, Nd or a noble gas.", "properties": {"valence offset": {"bar": "missed, with a mean error in a change of 0.92 eV, against a bar of 0.35 and 1.76 for predicting no change", "least_change_taken_as_resolved": "0.95 eV"}, "conduction offset": {"bar": "missed, with a mean error in a change of 0.70 eV, against a bar of 0.35 and 1.42 for predicting no change", "least_change_taken_as_resolved": "0.95 eV"}}}, "warnings": ["Only those faces of Mg₃P₂O₈ that have small cells were tried, so it may have one of lower energy.", "Nothing tests how far the two crystals would react in time, or whether this interface could be grown. Other faces, endings or oxygen contents can give very different values."], "caution": "Some of these results are doubtful; see the notes after them.", "substrate": {"formula": "BaTiO3", "space_group": "P4mm", "lattice_lengths_A": [3.976, 3.976, 4.038], "face": "(210)", "cells_in_the_ending": 1, "outer_planes_before_relaxing": "BaO, TiO₂ at 0.9 Å, BaO at 1.8 Å, TiO₂ at 2.7 Å", "on_the_relaxed_bare_face": "each element's outermost atom lies at a depth of 0.0 Å for O, 0.2 Å for Ba and 1.0 Å for Ti", "hse06_gap_eV": 3.28, "r2scan_rvv10_gap_without_spin_orbit_coupling_eV": 2.21, "spin_orbit_coupling_included": true, "bare_ionisation_energy_eV": 5.13, "bare_electron_affinity_eV": 1.85}, "film": {"formula": "Mg3P2O8", "space_group": "P2_1/c", "lattice_lengths_A": [5.07, 8.137, 8.786], "face": "(011)", "cells_in_the_ending": 1, "outer_planes_before_relaxing": "O, MgO at 1.0 Å, P at 1.3 Å, O₂ at 1.8 Å", "on_the_relaxed_bare_face": "each element's outermost atom lies at a depth of 0.0 Å for O, 0.9 Å for Mg and 1.2 Å for P", "note": "The lattice lengths are the unstrained crystal's, and the bare levels the strained film's.", "hse06_gap_eV": 7.24, "r2scan_rvv10_gap_without_spin_orbit_coupling_eV": 5.93, "spin_orbit_coupling_included": false, "bare_ionisation_energy_eV": 9.17, "bare_electron_affinity_eV": 1.93}, "fit": "2 cells of Mg₃P₂O₈(011) on 3 of BaTiO₃(210), with [100] along [1-21], in 107.7 Å² and 373 atoms; the film is strained by +0.3% and −4.4% in the plane and +1.9% along its normal", "values": {"valence_offset_eV": -2.48, "conduction_offset_eV": 1.48, "work_of_separation_J_per_m2": 0.91, "shortest_distance_across_A": 1.93, "interface_dipole_eV": 1.57, "alignment": "straddling (type I), with the lower conduction edge in BaTiO₃ and the higher valence edge in BaTiO₃"}, "standard_errors": {}, "definitions": {"valence_offset_eV": "The film's valence edge less the substrate's.", "conduction_offset_eV": "The film's conduction edge less the substrate's.", "work_of_separation_J_per_m2": "The energy to part the interface into two relaxed slabs, with the film still strained.", "shortest_distance_across_A": "The shortest distance between an atom of the substrate and one of the film.", "interface_dipole_eV": "How far joining raises the film's levels against the substrate's, from where a common vacuum level puts them."}, "search": ["the learned potential PET-MAD, with D3's dispersion, relaxed 32 placings of 2 pairs of endings, and has a work of separation of 1.03 J/m² for this one", "BaTiO₃ ends, before relaxing and in one cell of its face, in BaO, TiO₂ at 0.9 Å, BaO at 1.8 Å, TiO₂ at 2.7 Å", "Mg₃P₂O₈ ends, before relaxing and in one cell of its face, in O, MgO at 1.0 Å, P at 1.3 Å, O₂ at 1.8 Å"], "other_endings": ["in the same DFT with BaTiO₃ ending in TiO₂, BaO at 0.9 Å, TiO₂ at 1.8 Å, BaO at 2.7 Å, which ranks 0.04 J/m² behind: valence offset −1.04 eV, conduction offset +2.92 eV, dipole +1.75 eV and work of separation 0.87 J/m², with a bare ionisation energy of 6.38 eV for BaTiO₃ and O–Ti nearest across (its joined cell's furthest atom, of O, moved 1.42 Å; less sure, for a rearranged joined cell)"], "bonding": "shortest distance across 1.93 Å (Mg–O, the film's atom first); contacts within 1.17 times their covalent radii and 0.7 Å of both atoms' shortest: Mg–O 2.8 per nm² at 1.93–2.13 Å, O–Ti 0.9 per nm² at 2.59 Å, O–Ba 7.4 per nm² at 2.83–3.22 Å, P–Ba 0.9 per nm² at 3.23 Å, Mg–Ba 1.9 per nm² at 3.34 Å", "structure": {"cell_A": [[4.038, 8.891, 0.0], [-8.076, 8.891, 0.0], [0.0, 0.0, 57.6]], "symbols": "Ti O O Ba O Ti O O Ba O Ti O O Ba O Ti O O Ba O Ti O O Ba O Ti O O Ba O Ti O O Ba O Ti O O Ba O Ti O O Ba O Ti O O Ba O Ti O O Ba O Ti O O Ba O Ti O O Ba O Ti O O Ba O Ti O O Ba O Ti O O Ba O Ti O O Ba O Ti O O Ba O Ti O O Ba O Ti O O Ba O Ti O O Ba O Ti O O Ba O Ti O O Ba O Ti O O Ba O Ti O O Ba O Ti O O Ba O Ti O O Ba O Ti O O Ba O Ti O O Ba O Ti O O Ba O Ti O O Ba O Ti O O Ba O Ti O O Ba O O Mg O P O O Mg O O O O P Mg Mg P O O O O Mg O O O P O Mg Mg O P O O O Mg O O O O P Mg Mg P O O O O Mg O O O P O Mg Mg O P O O O Mg O O O O P Mg Mg P O O O O Mg O O O P O Mg Mg O P O O O Mg O O O O P Mg Mg P O O O O Mg O O P O Mg O O Mg O P O O Mg O O O O P Mg Mg P O O O O Mg O O O P O Mg Mg O P O O O Mg O O O O P Mg Mg P O O O O Mg O O O P O Mg Mg O P O O O Mg O O O O P Mg Mg P O O O O Mg O O O P O Mg Mg O P O O O Mg O O O O P Mg Mg P O O O O Mg O O P O Mg O", "substrate_atoms": 165, "positions_from_the_learned_potential_A": [[-1.98, 11.76, 7.46], [-0.16, 11.49, 7.03], [-6.08, 7.29, 7.47], [-4.05, 8.81, 8.11], [-2.06, 13.33, 8.21], [-1.96, 15.22, 8.92], [-4.13, 6.26, 9.14], [-2.09, 10.67, 8.86], [-4.03, 12.54, 10.05], [-6.13, 8.06, 10.02], [-1.94, 9.71, 10.95], [-0.11, 9.8, 10.81], [-2.07, 14.16, 10.96], [-4.03, 15.94, 11.73], [-2.08, 11.52, 11.73], [-1.95, 13.34, 12.66], [-0.08, 13.34, 12.66], [-2.06, 8.89, 12.66], [-4.03, 10.67, 13.55], [-2.06, 15.11, 13.55], [-5.99, 8.0, 14.44], [-4.12, 8.0, 14.44], [-2.06, 12.45, 14.44], [-4.03, 14.23, 15.33], [-2.06, 9.78, 15.33], [-1.95, 11.56, 16.22], [-0.08, 11.56, 16.22], [-6.1, 7.11, 16.22], [-4.03, 8.89, 17.11], [-2.06, 13.34, 17.11], [-1.95, 15.11, 18.0], [-4.12, 6.22, 18.0], [-2.06, 10.67, 18.0], [-4.03, 12.45, 18.89], [-6.1, 8.0, 18.89], [-1.95, 9.78, 19.77], [-0.08, 9.78, 19.77], [-2.06, 14.23, 19.77], [-4.01, 16.03, 20.7], [-2.07, 11.57, 20.7], [-1.93, 13.4, 21.57], [-0.1, 13.32, 21.62], [-2.08, 8.93, 21.52], [-4.04, 10.63, 22.42], [-2.06, 15.1, 22.43], [-6.0, 7.91, 23.46], [-4.12, 8.01, 23.33], [-2.11, 12.56, 23.46], [-4.1, 14.17, 24.54], [-2.11, 9.77, 24.42], [-1.92, 11.56, 24.97], [-0.02, 11.45, 25.01], [-6.04, 7.05, 25.09], [-3.96, 8.79, 26.02], [-2.23, 12.42, 26.5], [-6.02, 11.76, 7.46], [-4.2, 11.49, 7.03], [2.0, 7.29, 7.47], [-4.05, 17.7, 8.11], [1.98, 4.44, 8.21], [2.08, 6.33, 8.92], [-4.13, 15.15, 9.14], [-6.12, 10.67, 8.86], [0.0, 3.65, 10.05], [1.95, 8.06, 10.02], [-5.98, 9.71, 10.95], [-4.15, 9.8, 10.81], [1.97, 5.27, 10.96], [0.01, 7.05, 11.73], [-6.12, 11.52, 11.73], [-5.99, 13.34, 12.66], [-4.12, 13.34, 12.66], [-6.1, 8.89, 12.66], [0.01, 1.78, 13.55], [1.97, 6.22, 13.55], [2.09, 8.0, 14.44], [-4.12, 16.89, 14.44], [-6.1, 12.45, 14.44], [0.01, 5.33, 15.33], [-6.1, 9.78, 15.33], [-5.99, 11.56, 16.22], [-4.12, 11.56, 16.22], [1.97, 7.11, 16.22], [-8.06, 8.89, 17.11], [1.97, 4.45, 17.11], [2.09, 6.22, 18.0], [-4.12, 15.11, 18.0], [-6.1, 10.67, 18.0], [0.01, 3.56, 18.89], [1.97, 8.0, 18.89], [-5.99, 9.78, 19.77], [-4.12, 9.78, 19.77], [1.97, 5.33, 19.77], [0.02, 7.13, 20.68], [-6.1, 11.58, 20.64], [-5.96, 13.37, 21.53], [-4.13, 13.34, 21.6], [-6.1, 8.94, 21.52], [0.01, 1.71, 22.4], [1.96, 6.18, 22.44], [2.11, 7.95, 23.4], [-4.09, 16.82, 23.34], [-6.17, 12.4, 23.29], [0.01, 5.41, 24.31], [-6.16, 9.63, 24.39], [-6.08, 11.59, 24.94], [-4.26, 11.37, 25.09], [2.02, 7.19, 25.06], [-4.03, 17.64, 25.96], [1.68, 4.11, 25.98], [-1.98, 2.87, 7.46], [-0.16, 2.6, 7.03], [-2.04, 7.29, 7.47], [-0.01, 8.81, 8.11], [-2.06, 4.44, 8.21], [-1.96, 6.33, 8.92], [-0.09, 6.26, 9.14], [1.95, 10.67, 8.86], [0.0, 12.54, 10.05], [-2.09, 8.06, 10.02], [2.09, 9.71, 10.95], [-0.11, 0.91, 10.81], [-2.07, 5.27, 10.96], [-4.03, 7.05, 11.73], [-2.08, 2.62, 11.73], [-1.95, 4.45, 12.66], [-0.08, 4.45, 12.66], [1.97, 8.89, 12.66], [0.01, 10.67, 13.55], [-2.06, 6.22, 13.55], [-1.95, 8.0, 14.44], [-0.08, 8.0, 14.44], [-2.06, 3.56, 14.44], [-4.03, 5.33, 15.33], [1.97, 9.78, 15.33], [-1.95, 2.67, 16.22], [-0.08, 2.67, 16.22], [-2.06, 7.11, 16.22], [0.01, 8.89, 17.11], [-2.06, 4.45, 17.11], [-1.95, 6.22, 18.0], [-0.08, 6.22, 18.0], [1.97, 10.67, 18.0], [0.01, 12.45, 18.89], [-2.06, 8.0, 18.89], [2.09, 9.78, 19.77], [-0.08, 0.89, 19.77], [-2.06, 5.33, 19.77], [-4.04, 7.14, 20.68], [-2.07, 2.69, 20.65], [-1.93, 4.44, 21.52], [-0.11, 4.46, 21.55], [1.98, 8.91, 21.49], [0.02, 10.62, 22.38], [-2.11, 6.2, 22.44], [-2.02, 7.89, 23.33], [-0.11, 7.99, 23.3], [-1.98, 3.5, 23.32], [-3.93, 5.3, 24.5], [1.97, 9.68, 24.21], [-1.96, 2.67, 24.99], [-0.07, 2.34, 25.27], [-2.13, 7.18, 24.97], [-0.05, 8.84, 25.82], [-1.85, 4.14, 25.95], [0.36, 2.2, 50.57], [2.44, 8.34, 49.63], [-5.72, 9.75, 49.7], [-7.12, 10.29, 49.41], [0.06, 0.21, 49.02], [1.02, 9.35, 48.83], [-4.32, 9.61, 48.5], [0.95, 2.4, 48.21], [-6.24, 6.99, 47.69], [-2.36, 9.89, 47.72], [-3.87, 7.9, 47.68], [0.97, 9.3, 47.31], [-3.93, 17.0, 47.19], [-1.95, 8.08, 46.98], [-4.81, 6.81, 47.17], [-1.95, 3.69, 46.85], [-1.6, 6.15, 46.67], [2.39, 9.17, 46.67], [-6.67, 9.25, 46.04], [-1.69, 2.07, 45.8], [-4.81, 6.85, 45.63], [-5.82, 11.5, 45.32], [-2.23, 8.39, 45.02], [-6.72, 10.33, 44.95], [-0.05, 2.0, 44.74], [-6.24, 7.81, 44.58], [-4.25, 5.72, 44.15], [1.64, 11.46, 43.96], [-1.76, 7.64, 43.75], [-6.28, 9.59, 43.66], [-2.7, 6.53, 43.35], [-5.65, 6.64, 43.11], [-0.73, 2.57, 42.96], [-1.75, 8.72, 42.67], [1.18, 8.83, 42.1], [1.11, 2.92, 42.03], [-0.54, 0.95, 41.93], [-5.72, 6.63, 41.58], [-2.58, 5.44, 41.53], [-6.61, 9.89, 41.53], [2.59, 8.7, 41.49], [-4.61, 9.94, 41.14], [-6.26, 7.96, 41.04], [-4.31, 6.5, 40.97], [-1.38, 6.61, 40.4], [-4.42, 8.31, 40.1], [2.52, 8.7, 39.96], [-0.43, 8.81, 39.72], [-6.94, 10.19, 39.41], [-1.37, 7.69, 39.32], [-2.76, 8.31, 39.1], [1.12, 9.61, 38.92], [1.09, 3.07, 38.52], [-5.13, 8.82, 38.33], [-6.52, 9.45, 38.12], [-0.94, 6.94, 38.03], [-7.46, 8.33, 37.72], [1.7, 8.44, 37.48], [-3.47, 8.82, 37.34], [-6.51, 10.52, 37.04], [-5.6, 6.19, 36.47], [-1.63, 9.17, 36.4], [-3.28, 7.19, 36.3], [1.63, 8.43, 35.95], [-3.3, 16.13, 35.91], [-1.28, 7.24, 35.91], [-4.19, 6.06, 35.86], [-1.3, 2.85, 35.51], [1.1, 9.76, 35.41], [3.04, 8.3, 35.34], [-6.14, 8.41, 34.77], [-1.1, 1.22, 34.47], [-4.25, 6.05, 34.33], [-5.19, 10.61, 34.09], [-1.61, 7.54, 33.78], [-6.13, 9.49, 33.69], [-7.52, 10.11, 33.47], [-5.66, 6.97, 33.29], [-1.69, 9.35, 32.89], [2.27, 10.65, 32.69], [-1.2, 6.81, 32.5], [-5.6, 8.75, 32.44], [-2.06, 5.61, 32.16], [-2.97, 10.44, 31.74], [-0.09, 1.73, 31.66], [-1.43, 7.91, 31.38], [-0.1, 3.54, 30.84], [-6.24, 10.96, 30.76], [-7.83, 8.91, 30.73], [-3.02, 10.38, 30.19], [-1.87, 4.46, 30.3], [-5.79, 9.04, 30.48], [-4.55, 16.6, 30.19], [-3.86, 9.14, 29.83], [-5.58, 7.22, 29.8], [-3.66, 5.64, 29.84], [1.43, 10.26, 29.54], [-2.82, 7.4, 29.76], [-4.48, 16.62, 28.65], [-1.64, 3.46, 28.55], [1.43, 11.21, 28.3], [-2.17, 7.48, 27.87], [1.9, 8.64, 28.52], [1.97, 10.22, 27.18], [2.38, 6.64, 50.57], [0.42, 3.9, 49.63], [-3.7, 14.2, 49.7], [-5.1, 14.74, 49.41], [2.08, 4.65, 49.02], [-0.99, 4.9, 48.83], [-2.3, 14.06, 48.5], [2.97, 6.85, 48.21], [-4.22, 11.44, 47.69], [-4.38, 5.45, 47.72], [-1.85, 12.35, 47.68], [-1.05, 4.86, 47.31], [-5.95, 12.56, 47.19], [0.07, 12.52, 46.98], [-2.79, 11.26, 47.17], [0.07, 8.14, 46.85], [0.42, 10.6, 46.67], [0.37, 4.73, 46.67], [-4.65, 13.7, 46.04], [0.33, 6.51, 45.8], [-2.79, 11.29, 45.63], [-3.8, 15.94, 45.32], [-0.21, 12.84, 45.02], [-4.7, 14.78, 44.95], [1.97, 6.45, 44.74], [-4.22, 12.25, 44.58], [-2.23, 10.16, 44.15], [-0.37, 7.02, 43.96], [0.26, 12.09, 43.75], [-4.26, 14.03, 43.66], [-0.68, 10.97, 43.35], [-3.63, 11.08, 43.11], [1.29, 7.02, 42.96], [-3.77, 4.28, 42.67], [-0.84, 4.39, 42.1], [3.13, 7.37, 42.03], [1.48, 5.39, 41.93], [-3.7, 11.08, 41.58], [-0.56, 9.89, 41.53], [-4.59, 14.33, 41.53], [0.57, 4.26, 41.49], [-2.59, 14.38, 41.14], [-4.24, 12.41, 41.04], [-2.29, 10.94, 40.97], [0.64, 11.06, 40.4], [-2.4, 12.76, 40.1], [0.5, 4.25, 39.96], [-2.45, 4.36, 39.72], [-4.93, 14.63, 39.41], [0.65, 12.13, 39.32], [-0.74, 12.76, 39.1], [-0.9, 5.17, 38.92], [3.11, 7.52, 38.52], [-3.11, 13.26, 38.33], [-4.5, 13.89, 38.12], [1.08, 11.39, 38.03], [-5.44, 12.77, 37.72], [-0.32, 3.99, 37.48], [-1.45, 13.27, 37.34], [-4.49, 14.97, 37.04], [-3.58, 10.63, 36.47], [-3.65, 4.72, 36.4], [-1.26, 11.64, 36.3], [-0.39, 3.98, 35.95], [-5.32, 11.69, 35.91], [0.74, 11.69, 35.91], [-2.17, 10.5, 35.86], [0.72, 7.29, 35.51], [-0.92, 5.32, 35.41], [1.02, 3.85, 35.34], [-4.12, 12.86, 34.77], [0.92, 5.67, 34.47], [-2.24, 10.5, 34.33], [-3.17, 15.06, 34.09], [0.41, 11.99, 33.78], [-4.11, 13.93, 33.69], [-5.5, 14.56, 33.47], [-3.64, 11.41, 33.29], [-3.72, 4.86, 32.84], [0.26, 6.37, 32.61], [0.86, 11.23, 32.52], [-3.67, 13.17, 32.42], [-0.05, 10.04, 32.17], [-5.17, 5.76, 31.81], [1.9, 6.08, 31.58], [0.83, 12.29, 31.42], [2.0, 7.83, 30.56], [-4.12, 15.31, 30.87], [-5.9, 13.43, 30.4], [-5.13, 5.85, 30.25], [-0.06, 9.19, 30.34], [-3.86, 13.39, 30.43], [1.25, 3.33, 30.06], [-1.98, 13.63, 29.67], [-3.6, 11.63, 29.55], [-1.61, 10.22, 29.61], [-1.02, 6.08, 29.55], [-1.76, 12.12, 28.36], [1.08, 3.15, 28.58], [0.1, 8.06, 28.55], [-0.81, 6.82, 28.23], [0.05, 11.67, 27.94], [-0.06, 3.93, 27.14], [-0.15, 6.01, 27.16]], "relaxed_positions_A": [[-1.98, 11.76, 7.46], [-0.16, 11.49, 7.03], [-6.08, 7.29, 7.47], [-4.05, 8.81, 8.11], [-2.06, 13.33, 8.21], [-1.96, 15.22, 8.92], [-4.13, 6.26, 9.14], [-2.09, 10.67, 8.86], [-4.03, 12.54, 10.05], [-6.13, 8.06, 10.02], [-1.94, 9.71, 10.95], [-0.11, 9.8, 10.81], [-2.07, 14.16, 10.96], [-4.03, 15.94, 11.73], [-2.08, 11.52, 11.73], [-1.95, 13.34, 12.66], [-0.08, 13.34, 12.66], [-2.06, 8.89, 12.66], [-4.03, 10.67, 13.55], [-2.06, 15.11, 13.55], [-5.99, 8.0, 14.44], [-4.12, 8.0, 14.44], [-2.06, 12.45, 14.44], [-4.03, 14.23, 15.33], [-2.06, 9.78, 15.33], [-1.95, 11.56, 16.22], [-0.08, 11.56, 16.22], [-6.1, 7.11, 16.22], [-4.03, 8.89, 17.11], [-2.06, 13.34, 17.11], [-1.95, 15.11, 18.0], [-4.12, 6.22, 18.0], [-2.06, 10.67, 18.0], [-4.03, 12.45, 18.89], [-6.1, 8.0, 18.89], [-1.95, 9.78, 19.77], [-0.08, 9.78, 19.77], [-2.06, 14.23, 19.77], [-4.02, 16.03, 20.68], [-2.07, 11.58, 20.71], [-1.94, 13.39, 21.55], [-0.1, 13.33, 21.62], [-2.08, 8.94, 21.53], [-4.05, 10.64, 22.42], [-2.06, 15.1, 22.42], [-6.01, 7.9, 23.43], [-4.11, 8.01, 23.33], [-2.1, 12.58, 23.47], [-4.1, 14.17, 24.52], [-2.1, 9.78, 24.41], [-1.92, 11.56, 24.99], [-0.02, 11.45, 25.03], [-6.04, 7.06, 25.07], [-3.99, 8.77, 25.96], [-2.24, 12.4, 26.54], [-6.02, 11.76, 7.46], [-4.2, 11.49, 7.03], [2.0, 7.29, 7.47], [-4.05, 17.7, 8.11], [1.98, 4.44, 8.21], [2.08, 6.33, 8.92], [-4.13, 15.15, 9.14], [-6.12, 10.67, 8.86], [0.0, 3.65, 10.05], [1.95, 8.06, 10.02], [-5.98, 9.71, 10.95], [-4.15, 9.8, 10.81], [1.97, 5.27, 10.96], [0.01, 7.05, 11.73], [-6.12, 11.52, 11.73], [-5.99, 13.34, 12.66], [-4.12, 13.34, 12.66], [-6.1, 8.89, 12.66], [0.01, 1.78, 13.55], [1.97, 6.22, 13.55], [2.09, 8.0, 14.44], [-4.12, 16.89, 14.44], [-6.1, 12.45, 14.44], [0.01, 5.33, 15.33], [-6.1, 9.78, 15.33], [-5.99, 11.56, 16.22], [-4.12, 11.56, 16.22], [1.97, 7.11, 16.22], [-8.06, 8.89, 17.11], [1.97, 4.45, 17.11], [2.09, 6.22, 18.0], [-4.12, 15.11, 18.0], [-6.1, 10.67, 18.0], [0.01, 3.56, 18.89], [1.97, 8.0, 18.89], [-5.99, 9.78, 19.77], [-4.12, 9.78, 19.77], [1.97, 5.33, 19.77], [0.02, 7.13, 20.66], [-6.1, 11.58, 20.65], [-5.96, 13.37, 21.52], [-4.13, 13.34, 21.61], [-6.1, 8.93, 21.52], [0.01, 1.71, 22.41], [1.96, 6.18, 22.44], [2.09, 7.95, 23.39], [-4.09, 16.83, 23.34], [-6.17, 12.41, 23.3], [0.0, 5.41, 24.31], [-6.16, 9.64, 24.37], [-6.08, 11.59, 24.94], [-4.25, 11.38, 25.07], [2.01, 7.2, 25.06], [-4.03, 17.63, 25.92], [1.67, 4.1, 25.99], [-1.98, 2.87, 7.46], [-0.16, 2.6, 7.03], [-2.04, 7.29, 7.47], [-0.01, 8.81, 8.11], [-2.06, 4.44, 8.21], [-1.96, 6.33, 8.92], [-0.09, 6.26, 9.14], [1.95, 10.67, 8.86], [0.0, 12.54, 10.05], [-2.09, 8.06, 10.02], [2.09, 9.71, 10.95], [-0.11, 0.91, 10.81], [-2.07, 5.27, 10.96], [-4.03, 7.05, 11.73], [-2.08, 2.62, 11.73], [-1.95, 4.45, 12.66], [-0.08, 4.45, 12.66], [1.97, 8.89, 12.66], [0.01, 10.67, 13.55], [-2.06, 6.22, 13.55], [-1.95, 8.0, 14.44], [-0.08, 8.0, 14.44], [-2.06, 3.56, 14.44], [-4.03, 5.33, 15.33], [1.97, 9.78, 15.33], [-1.95, 2.67, 16.22], [-0.08, 2.67, 16.22], [-2.06, 7.11, 16.22], [0.01, 8.89, 17.11], [-2.06, 4.45, 17.11], [-1.95, 6.22, 18.0], [-0.08, 6.22, 18.0], [1.97, 10.67, 18.0], [0.01, 12.45, 18.89], [-2.06, 8.0, 18.89], [2.09, 9.78, 19.77], [-0.08, 0.89, 19.77], [-2.06, 5.33, 19.77], [-4.05, 7.14, 20.67], [-2.07, 2.69, 20.66], [-1.93, 4.44, 21.51], [-0.11, 4.46, 21.55], [1.98, 8.92, 21.5], [0.02, 10.63, 22.39], [-2.1, 6.2, 22.43], [-2.01, 7.89, 23.31], [-0.1, 8.0, 23.29], [-1.99, 3.51, 23.33], [-3.93, 5.31, 24.44], [1.97, 9.69, 24.21], [-1.97, 2.67, 24.99], [-0.08, 2.33, 25.27], [-2.12, 7.19, 24.97], [-0.06, 8.82, 25.81], [-1.84, 4.14, 25.96], [0.35, 2.2, 50.61], [2.43, 8.34, 49.67], [-5.73, 9.75, 49.73], [-7.13, 10.29, 49.45], [0.05, 0.21, 49.06], [1.01, 9.35, 48.87], [-4.33, 9.61, 48.54], [0.94, 2.4, 48.25], [-6.25, 6.99, 47.73], [-2.37, 9.89, 47.76], [-3.88, 7.9, 47.72], [0.96, 9.3, 47.35], [-3.94, 17.0, 47.23], [-1.96, 8.07, 47.02], [-4.82, 6.81, 47.21], [-1.96, 3.69, 46.89], [-1.61, 6.15, 46.71], [2.37, 9.17, 46.71], [-6.68, 9.25, 46.08], [-1.7, 2.06, 45.83], [-4.82, 6.85, 45.67], [-5.83, 11.49, 45.36], [-2.24, 8.39, 45.06], [-6.73, 10.33, 44.99], [-0.07, 2.0, 44.78], [-6.25, 7.8, 44.61], [-4.26, 5.72, 44.19], [1.63, 11.46, 44.0], [-1.77, 7.64, 43.79], [-6.29, 9.58, 43.7], [-2.71, 6.52, 43.39], [-5.66, 6.63, 43.15], [-0.74, 2.57, 43.0], [-1.76, 8.72, 42.71], [1.17, 8.83, 42.14], [1.09, 2.92, 42.07], [-0.55, 0.94, 41.97], [-5.73, 6.63, 41.62], [-2.59, 5.44, 41.57], [-6.62, 9.88, 41.57], [2.58, 8.7, 41.53], [-4.62, 9.94, 41.18], [-6.27, 7.96, 41.08], [-4.32, 6.5, 41.01], [-1.39, 6.61, 40.44], [-4.43, 8.31, 40.14], [2.51, 8.69, 40.0], [-0.45, 8.81, 39.76], [-6.96, 10.19, 39.45], [-1.38, 7.68, 39.36], [-2.77, 8.31, 39.14], [1.1, 9.61, 38.96], [1.08, 3.07, 38.56], [-5.15, 8.81, 38.37], [-6.53, 9.44, 38.16], [-0.95, 6.94, 38.07], [-7.47, 8.32, 37.76], [1.69, 8.43, 37.52], [-3.49, 8.82, 37.38], [-6.52, 10.52, 37.08], [-5.61, 6.18, 36.51], [-1.65, 9.17, 36.44], [-3.29, 7.19, 36.34], [1.62, 8.43, 35.99], [-3.31, 16.13, 35.95], [-1.29, 7.24, 35.94], [-4.2, 6.05, 35.9], [-1.31, 2.85, 35.55], [1.09, 9.76, 35.45], [3.03, 8.3, 35.38], [-6.15, 8.41, 34.81], [-1.11, 1.22, 34.51], [-4.27, 6.05, 34.37], [-5.2, 10.61, 34.13], [-1.62, 7.54, 33.82], [-6.14, 9.48, 33.73], [-7.53, 10.11, 33.51], [-5.67, 6.96, 33.33], [-1.69, 9.35, 32.92], [2.27, 10.67, 32.74], [-1.21, 6.8, 32.54], [-5.61, 8.75, 32.48], [-2.08, 5.61, 32.2], [-2.97, 10.43, 31.8], [-0.12, 1.73, 31.69], [-1.42, 7.91, 31.43], [-0.11, 3.55, 30.88], [-6.27, 10.97, 30.8], [-7.85, 8.91, 30.79], [-3.0, 10.36, 30.25], [-1.89, 4.47, 30.31], [-5.81, 9.05, 30.53], [-4.58, 16.6, 30.25], [-3.87, 9.13, 29.89], [-5.64, 7.23, 29.83], [-3.68, 5.69, 29.86], [1.48, 10.25, 29.58], [-2.78, 7.43, 29.76], [-4.49, 16.61, 28.71], [-1.65, 3.47, 28.58], [1.44, 11.21, 28.33], [-2.14, 7.5, 27.89], [1.92, 8.64, 28.49], [1.97, 10.23, 27.2], [2.37, 6.64, 50.61], [0.41, 3.89, 49.67], [-3.71, 14.19, 49.73], [-5.11, 14.73, 49.45], [2.06, 4.65, 49.06], [-1.01, 4.9, 48.87], [-2.31, 14.06, 48.54], [2.96, 6.85, 48.25], [-4.23, 11.44, 47.73], [-4.39, 5.45, 47.76], [-1.87, 12.34, 47.72], [-1.06, 4.86, 47.35], [-5.96, 12.55, 47.23], [0.06, 12.52, 47.02], [-2.81, 11.25, 47.21], [0.06, 8.14, 46.89], [0.41, 10.6, 46.71], [0.36, 4.72, 46.71], [-4.66, 13.7, 46.08], [0.32, 6.51, 45.83], [-2.8, 11.29, 45.67], [-3.81, 15.94, 45.36], [-0.22, 12.83, 45.06], [-4.71, 14.77, 44.99], [1.95, 6.44, 44.78], [-4.23, 12.25, 44.61], [-2.24, 10.16, 44.19], [-0.39, 7.01, 44.0], [0.25, 12.09, 43.79], [-4.27, 14.03, 43.7], [-0.69, 10.97, 43.39], [-3.64, 11.08, 43.15], [1.27, 7.02, 43.0], [-3.78, 4.27, 42.71], [-0.85, 4.38, 42.14], [3.11, 7.37, 42.07], [1.47, 5.39, 41.97], [-3.72, 11.07, 41.62], [-0.57, 9.89, 41.57], [-4.61, 14.33, 41.57], [0.56, 4.25, 41.53], [-2.6, 14.38, 41.18], [-4.25, 12.4, 41.08], [-2.3, 10.94, 41.01], [0.63, 11.05, 40.44], [-2.41, 12.75, 40.14], [0.49, 4.25, 40.0], [-2.46, 4.36, 39.76], [-4.94, 14.63, 39.45], [0.63, 12.13, 39.36], [-0.75, 12.75, 39.14], [-0.92, 5.16, 38.96], [3.1, 7.52, 38.56], [-3.13, 13.26, 38.37], [-4.51, 13.89, 38.16], [1.07, 11.38, 38.07], [-5.45, 12.77, 37.76], [-0.33, 3.99, 37.52], [-1.47, 13.26, 37.38], [-4.5, 14.97, 37.08], [-3.59, 10.63, 36.51], [-3.67, 4.72, 36.44], [-1.27, 11.64, 36.34], [-0.4, 3.98, 35.99], [-5.33, 11.69, 35.95], [0.73, 11.68, 35.94], [-2.18, 10.5, 35.9], [0.71, 7.29, 35.55], [-0.93, 5.31, 35.45], [1.01, 3.85, 35.38], [-4.13, 12.85, 34.81], [0.91, 5.66, 34.51], [-2.25, 10.49, 34.37], [-3.19, 15.05, 34.13], [0.4, 11.99, 33.82], [-4.12, 13.93, 33.73], [-5.51, 14.56, 33.51], [-3.66, 11.41, 33.33], [-3.74, 4.86, 32.87], [0.24, 6.35, 32.67], [0.86, 11.23, 32.55], [-3.68, 13.17, 32.46], [-0.04, 10.03, 32.21], [-5.16, 5.79, 31.84], [1.88, 6.08, 31.62], [0.8, 12.29, 31.45], [1.97, 7.84, 30.62], [-4.16, 15.31, 30.93], [-5.91, 13.42, 30.43], [-5.14, 5.88, 30.28], [0.01, 9.16, 30.37], [-3.87, 13.4, 30.46], [1.23, 3.34, 30.1], [-1.99, 13.64, 29.71], [-3.57, 11.62, 29.61], [-1.6, 10.17, 29.69], [-1.02, 6.09, 29.57], [-1.76, 12.14, 28.39], [1.06, 3.14, 28.62], [0.13, 8.05, 28.58], [-0.79, 6.82, 28.24], [0.04, 11.64, 28.03], [-0.07, 3.92, 27.12], [-0.13, 6.0, 27.18]], "largest_force_eV_per_A": 0.035}, "notes_on_the_results": {"warnings": ["The joined cell has rearranged, moving an atom of Mg in Mg₃P₂O₈ by 1.4 Å, and another search could end elsewhere."]}, "run_times": ["structure search with the learned potential PET-MAD and D3 (373 atoms): 1,849 s on 16 vCPUs (AMD EPYC).", "r²SCAN+rVV10 potentials and edges of a bulk crystal in our DFT code, 2 runs (5 to 26 atoms): 7 s each on 16 vCPUs (AMD EPYC, Intel Xeon).", "HSE06 band edges of a bulk crystal in our DFT code, 2 runs (5 to 26 atoms): 14 to 28 s each on 16 vCPUs (Intel Xeon).", "r²SCAN+rVV10 relaxation of a slab in our DFT code, 5 runs (165 to 373 atoms): 116 to 1,632 s each on 16 vCPUs (AMD EPYC).", "r²SCAN+rVV10 single point of a slab in our DFT code, 2 runs (373 atoms): 533 to 900 s each on 60 vCPUs (Intel Xeon).", "r²SCAN+rVV10 single point of a slab in our DFT code, 3 runs (165 to 208 atoms): 141 to 255 s each on 16 vCPUs (AMD EPYC)."]}